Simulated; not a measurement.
{"series": "Adsorption of the compounds MMe3 on bare monoclinic HfO₂(001)", "what_changes": "the central atom M", "about": "These values are gathered from the members' own records, and the series may have further members that aren't given here. A pair of members is compared in the methods that have both. The methods disagree on it if two put it in opposite orders, each by more than any stated margin, and it's otherwise too close to tell if one is within that margin. Signs are counted likewise. A percentage is null where the mean size is within the margin. Agreement between methods doesn't show that they're right.", "quantities": [{"quantity": "adsorption energy, in eV", "methods_and_checks": ["Plane-wave PAW DFT, with one adsorbate in a periodic slab's cell. A learned potential proposed the poses, r²SCAN+rVV10 relaxed the best, and the other functionals took its lowest structure, which they relaxed again on metals and left as it was elsewhere, so another form may be lower in them. Each value is for the lowest structure found in which the adsorbate stays whole, counted from the clean slab and the free adsorbate, and is negative for binding. A member that reacted in every start, or in effect in its lowest structure, is missing. Reactions weren't searched for and no barrier was calculated, so a member with no remark on a lower product may be only metastable too. Members can also differ in their cell, as each one's coverage shows, and unlike surfaces in their slab's thickness and in how fully they're ended."], "members": [{"member": "AlMe3", "note": "0.9 per nm²; C bonded to the surface's Hf at 2.43 Å; counted from a metastable form of the clean slab; counted from the monomer, though its vapour can be largely dimers; the search also met a lower product of a reaction, at -3.77 eV in r²SCAN+rVV10; its class is unchecked against measurements", "r²SCAN+rVV10": -2.42, "rev-vdW-DF2": -1.98, "RPBE-D3": -1.86, "HSE06-D3": -2.51, "ωB97M-V": -2.43}, {"member": "GaMe3", "note": "0.9 per nm²; C bonded to the surface's Hf at 2.50 Å; counted from a metastable form of the clean slab; its class is unchecked against measurements", "r²SCAN+rVV10": -1.67, "rev-vdW-DF2": -1.22, "RPBE-D3": -1.07, "HSE06-D3": -1.72, "ωB97M-V": -1.64}, {"member": "InMe3", "note": "0.9 per nm²; C bonded to the surface's Hf at 2.38 Å; counted from a metastable form of the clean slab; its class is unchecked against measurements", "r²SCAN+rVV10": -1.69, "rev-vdW-DF2": -1.3, "RPBE-D3": -1.18, "HSE06-D3": -1.74, "ωB97M-V": -1.69}], "agreement": {"margin": 0.05, "all methods": {"on_each_member's_sign": {"agree": 3, "disagree": 0}, "on_each_pair's_order": {"agree": 2, "disagree": 0, "too_close_to_tell": 1}}, "rev-vdW-DF2 against r²SCAN+rVV10": {"on_each_member's_sign": {"agree": 3, "disagree": 0}, "on_each_pair's_order": {"agree": 2, "disagree": 0, "too_close_to_tell": 1}, "mean_difference": 0.427, "mean_absolute_difference_as_percent_of_the_mean_size": 22.1, "mean_absolute_difference_in_changes_between_members_as_percent_of_their_mean_size": 8.0}, "RPBE-D3 against r²SCAN+rVV10": {"on_each_member's_sign": {"agree": 3, "disagree": 0}, "on_each_pair's_order": {"agree": 2, "disagree": 0, "too_close_to_tell": 1}, "mean_difference": 0.557, "mean_absolute_difference_as_percent_of_the_mean_size": 28.9, "mean_absolute_difference_in_changes_between_members_as_percent_of_their_mean_size": 12.0}, "HSE06-D3 against r²SCAN+rVV10": {"on_each_member's_sign": {"agree": 3, "disagree": 0}, "on_each_pair's_order": {"agree": 2, "disagree": 0, "too_close_to_tell": 1}, "mean_difference": -0.0633, "mean_absolute_difference_as_percent_of_the_mean_size": 3.3, "mean_absolute_difference_in_changes_between_members_as_percent_of_their_mean_size": 5.3}, "ωB97M-V against r²SCAN+rVV10": {"on_each_member's_sign": {"agree": 3, "disagree": 0}, "on_each_pair's_order": {"agree": 2, "disagree": 0, "too_close_to_tell": 1}, "mean_difference": 0.00667, "mean_absolute_difference_as_percent_of_the_mean_size": 0.7, "mean_absolute_difference_in_changes_between_members_as_percent_of_their_mean_size": 5.3}}}]}